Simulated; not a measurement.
{"subject": "Segregation of Cl to the Σ9 (114)[1-10] symmetric tilt boundary of Cu (fcc)", "series": ["Guests at the Σ9 (114)[1-10] symmetric tilt boundary of Cu (fcc), in which the guest changes", "Cl at the grain boundaries of Cu (fcc), in which the boundary changes", "Cl at the Σ9 (114)[1-10] symmetric tilt boundary of fcc metals, in which the host changes"], "method": "Plane-wave PAW r²SCAN, at a cutoff of 450 eV, with no spin–orbit coupling, zero-point energy or entropy. The periodic cell has 216 sites and one guest for every 1.08 nm² of the boundary, 10.1 Å from its images. Its size is fixed, and its second boundary, whose atoms are held, is 11.5 Å away. The learned potential PET-MAD proposed forms at the boundary from 66 starts. r²SCAN relaxed 8 of those forms, mostly the likeliest to be lowest. The perfect crystal, in a cell of 108 sites, was searched likewise. The starts had the guest both on sites and in holes, and an atom that it replaces goes to the perfect crystal. A guest beside a vacancy wasn't tried, and a large one may lie lower there. Relaxations ran to 0.015 eV/Å, looser than the program's default, on 4 k-points with a Gaussian smearing of 0.25 eV. Each energy is a single point on 24 k-points, at a smearing of 0.15 eV, with a search for lower electronic states, extrapolated to no smearing. In those the program solves a few k-points and interpolates to the rest, which isn't its default, and the search's trials take a coarser mesh. The other cells' meshes are about as dense. The other methods are such single points on r²SCAN's lowest structures, scaled to their own volume of Cu: PBEsol (390 eV, lengths × 0.9964) and RPBE (390 eV, lengths × 1.0269). Neighbours are an element's atoms up to 1.25 times as far as its nearest. A segregation energy is a form's energy less that of the guest's lowest form in the perfect crystal, so a negative one means that the boundary binds it. Whether the guest would dissolve or precipitate isn't tested.", "known_errors": "In our tests on 14 cases in metals, twice the area moved the lowest segregation energy by 0.04 eV on average (6% of the mean size, and at most 0.20 eV), and the change in the work of separation by 0.05 eV on average (5% of the mean size, and at most 0.39 eV). Harder searches on other potentials found a form over 0.05 eV lower, in the bulk or at the boundary, in none of 40 random cases, and on the faces in 1 of 40.", "lab_check": "This sort missed its lab check, of segregation energies in metals. Differences between guests' enthalpies in one metal were off by 0.43 eV, or 139% of their measured size. The median of three of our higher-energy boundaries stood for a polycrystal. Ours is the lowest site's energy at 0 K, while a measurement is made hot, and averages over many sites.", "clean_boundary": {"method": "r²SCAN", "crystal": "fcc", "sigma": 9, "disorientation_deg": 38.94, "energy_J_m2": 0.664, "excess_volume_A": 0.12, "work_of_separation_J_m2": 3.12, "roomiest_hole_radius_A": 1.9, "roomiest_hole_radius_in_the_bulk_A": 1.79, "repeat_in_coincidence_cells": 1, "found_by": "A search of 12,279 trials on interatomic potentials, ranked by the learned PET-MAD, varied the grains' slide, the boundary's number of atoms and its repeat, at the crystal's composition. r²SCAN relaxed the lowest candidates, and this is the lowest of those that ended soundly, or the simplest that ties with it."}, "in_the_perfect_crystal": [{"form": "in place of Cu", "r²SCAN": {"site_without_the_guest": {"neighbours": "12 Cu at a mean 2.53 Å", "Voronoi_volume_A3": 11.4}, "guest_to_neighbours_A": {"Cu": [2.61, 2.61, 2.61, 2.61, 2.61, 2.61, 2.61, 2.61, 2.61, 2.61, 2.61, 2.62]}, "guest_Voronoi_volume_A3": 12.6, "largest_move_of_the_host_A": 0.09, "guest_Bader_charge_e": -0.61}}], "at_the_boundary": [{"form": "in place of Cu, 2.0 Å from the plane (the roomiest site)", "such_places_per_nm2": 7.37, "r²SCAN": {"site_without_the_guest": {"neighbours": "13 Cu at a mean 2.64 Å", "Voronoi_volume_A3": 12.6}, "guest_to_neighbours_A": {"Cu": [2.59, 2.59, 2.62, 2.62, 2.63, 2.64, 2.64, 2.7, 2.93, 2.95, 2.95, 2.96, 3.01]}, "guest_Voronoi_volume_A3": 14.2, "largest_move_of_the_host_A": 0.18, "guest_Bader_charge_e": -0.6, "segregation_energy_eV": -0.56}}, {"form": "in place of Cu, 0.6 Å from the plane", "such_places_per_nm2": 7.37, "r²SCAN": {"site_without_the_guest": {"neighbours": "11 Cu at a mean 2.51 Å", "Voronoi_volume_A3": 11.6}, "guest_to_neighbours_A": {"Cu": [2.43, 2.44, 2.48, 2.49, 2.55, 2.62, 2.62, 2.63, 2.75, 2.75, 2.8]}, "guest_Voronoi_volume_A3": 12.8, "largest_move_of_the_host_A": 0.21, "guest_Bader_charge_e": -0.61, "segregation_energy_eV": -0.52}}, {"form": "in place of Cu, 1.0 Å from the plane", "such_places_per_nm2": 7.37, "r²SCAN": {"site_without_the_guest": {"neighbours": "12 Cu at a mean 2.55 Å", "Voronoi_volume_A3": 11.6}, "guest_off_that_site_A": 0.42, "guest_to_neighbours_A": {"Cu": [2.47, 2.48, 2.48, 2.49, 2.49, 2.49, 2.63, 2.67, 2.68]}, "guest_Voronoi_volume_A3": 13.0, "largest_move_of_the_host_A": 0.22, "guest_Bader_charge_e": -0.62, "segregation_energy_eV": -0.46}}, {"form": "in place of Cu, 3.6 Å from the plane", "such_places_per_nm2": 7.37, "r²SCAN": {"site_without_the_guest": {"neighbours": "12 Cu at a mean 2.56 Å", "Voronoi_volume_A3": 11.7}, "guest_off_that_site_A": 0.57, "guest_to_neighbours_A": {"Cu": [2.34, 2.42, 2.44, 2.48, 2.5, 2.66, 2.69, 2.84]}, "guest_Voronoi_volume_A3": 13.3, "largest_move_of_the_host_A": 0.27, "guest_Bader_charge_e": -0.62, "segregation_energy_eV": -0.36}}, {"form": "in place of Cu, on the plane", "such_places_per_nm2": 7.37, "r²SCAN": {"site_without_the_guest": {"neighbours": "12 Cu at a mean 2.54 Å", "Voronoi_volume_A3": 11.5}, "guest_off_that_site_A": 0.42, "guest_to_neighbours_A": {"Cu": [2.45, 2.45, 2.46, 2.46, 2.5, 2.5, 2.63, 2.64, 2.88, 2.89]}, "guest_Voronoi_volume_A3": 12.9, "largest_move_of_the_host_A": 0.23, "guest_Bader_charge_e": -0.62, "segregation_energy_eV": -0.31}}, {"form": "in place of Cu, 2.1 Å from the plane", "such_places_per_nm2": 7.37, "r²SCAN": {"site_without_the_guest": {"neighbours": "11 Cu at a mean 2.50 Å", "Voronoi_volume_A3": 11.5}, "guest_to_neighbours_A": {"Cu": [2.4, 2.47, 2.55, 2.58, 2.58, 2.61, 2.61, 2.62, 2.63, 2.68, 2.69]}, "guest_Voronoi_volume_A3": 12.7, "largest_move_of_the_host_A": 0.15, "guest_Bader_charge_e": -0.6, "segregation_energy_eV": -0.28}}, {"form": "in place of Cu, 1.6 Å from the plane (the tightest site)", "such_places_per_nm2": 7.37, "r²SCAN": {"site_without_the_guest": {"neighbours": "12 Cu at a mean 2.52 Å", "Voronoi_volume_A3": 11.3}, "guest_off_that_site_A": 0.39, "guest_to_neighbours_A": {"Cu": [2.4, 2.41, 2.44, 2.45, 2.49, 2.61, 2.64, 2.7, 2.71, 2.91, 2.92]}, "guest_Voronoi_volume_A3": 12.6, "largest_move_of_the_host_A": 0.24, "guest_Bader_charge_e": -0.62, "segregation_energy_eV": -0.21}}], "lowest_form": {"segregation_energy_eV": {"r²SCAN": -0.56, "PBEsol": -0.48, "RPBE": -0.49}, "agreement": "The methods agree on the sign. In r²SCAN, PBEsol and RPBE the boundary binds the guest. They span 0.08 eV, or 14% of the largest."}, "cohesion": {"method": "The cell is parted at the weakest cut that was found for the clean boundary (others may be as weak) by 13 Å of vacuum, with a dipole correction, and relaxed. The change in the work of separation is the guest's energy on the faces less that in its lowest form at the boundary (Rice and Wang's measure), so a positive one strengthens it and a negative one embrittles it. This is ideal brittle parting, with no plasticity, and it matters only as far as the guest gathers there. r²SCAN relaxed 7 of the potential's forms on the faces.", "lab_check": "This sort passed its lab check, of the sign of a guest's effect on cohesion in metals. Most of those measurements are loose, and the size of the change is unchecked.", "with_the_guest_in_its_lowest_form_on_or_just_under_either_face": {"form": "added, 1.7 Å beyond the outermost plane of a face", "r²SCAN": {"guest_to_neighbours_A": {"Cu": [2.31, 2.31, 2.44]}, "largest_move_of_the_host_A": 0.12, "guest_Bader_charge_e": -0.57, "change_in_work_function_eV": 0.15, "segregation_energy_eV": -4.02}, "change_in_work_of_separation_eV_per_guest": {"r²SCAN": -3.46, "PBEsol": -3.32, "RPBE": -3.12}, "at_this_coverage": {"r²SCAN": {"J_m2": -0.51, "percent_of_the_clean_work": -16.4}}, "agreement": "The methods agree on the sign. In r²SCAN, PBEsol and RPBE it lowers the work of separation of the boundary. They span 0.34 eV, or 10% of the largest."}, "with_the_guest_left_where_that_cut_finds_it": {"form": "in the outermost plane of a face, with one Cu site left empty 2.2 Å away", "r²SCAN": {"site_without_the_guest": {"neighbours": "10 Cu at a mean 2.57 Å"}, "guest_off_that_site_A": 2.25, "guest_to_neighbours_A": {"Cu": [2.28, 2.28]}, "largest_move_of_the_host_A": 0.08, "guest_Bader_charge_e": -0.59, "change_in_work_function_eV": 0.11, "segregation_energy_eV": -3.04}, "change_in_work_of_separation_eV_per_guest": {"r²SCAN": -2.47, "PBEsol": -2.21, "RPBE": -2.3}, "at_this_coverage": {"r²SCAN": {"J_m2": -0.36, "percent_of_the_clean_work": -11.7}}, "agreement": "The methods agree on the sign. In r²SCAN, PBEsol and RPBE it lowers the work of this parting, which isn't the easiest. They span 0.26 eV, or 11% of the largest."}}, "structure": {"about": "The lowest form at the boundary, relaxed in r²SCAN, in Å, from the guest outwards. The boundary is normal to z.", "cell": [[10.113, 0.0, 0.0], [5.057, 10.727, 0.0], [0.0, 0.0, 22.992]], "atoms": "Cl 0.00 0.00 0.00; Cu -1.31 1.71 -1.44; Cu 1.32 1.71 -1.44; Cu -1.30 -0.68 -2.17; Cu -2.61 -0.12 0.28; Cu 1.31 -0.68 -2.17; Cu 2.62 -0.11 0.27; Cu 0.01 2.56 0.67; Cu 0.01 -2.54 -0.93; Cu -1.27 1.25 2.33; Cu 1.29 1.25 2.34; Cu -1.27 -2.32 1.31; Cu 1.29 -2.32 1.31; Cu 0.01 -0.87 2.88; Cu -2.52 2.49 0.65; Cu 2.54 2.49 0.64; Cu -2.52 -2.47 -0.90; Cu 2.53 -2.46 -0.90; Cu 0.01 1.07 -3.56; Cu -2.50 -0.85 2.83; Cu 2.52 -0.85 2.83; Cu -3.79 1.63 -1.35; Cu -1.26 4.08 -0.80; Cu 1.27 4.08 -0.80; Cu 3.81 1.63 -1.35; Cu -3.79 -0.66 -2.07; Cu 3.80 -0.66 -2.06; Cu 0.01 3.39 -2.83; Cu 0.01 -1.25 -4.24; Cu -1.26 -3.03 -3.02; Cu 1.27 -3.03 -3.02; Cu -2.53 1.07 -3.54; Cu 2.55 1.07 -3.54; Cu -3.78 1.16 2.24; Cu 0.01 1.02 4.44; Cu 3.80 1.17 2.24; Cu -3.78 -2.22 1.26; Cu 3.80 -2.22 1.25; Cu -1.26 -4.40 0.11; Cu 1.28 -4.40 0.11; Cu 0.01 3.23 3.31; Cu 0.01 -4.29 2.32; Cu -1.26 4.44 1.64; Cu 1.28 4.44 1.64; Cu -1.26 -2.85 3.83; Cu 1.27 -2.85 3.83; Cu -5.05 -0.11 0.24; Cu -2.53 3.39 -2.84; Cu 2.55 3.39 -2.84; Cu -2.54 -1.25 -4.24; Cu 2.55 -1.25 -4.24; Cu -2.54 1.01 4.43; Cu 2.55 1.02 4.43; Cu -2.53 3.21 3.31; Cu 2.55 3.22 3.31; Cu 0.01 -4.90 -1.99; Cu 0.01 -1.28 5.29; Cu -2.53 -4.31 2.33; Cu 2.54 -4.31 2.32; Cu 3.80 4.06 -0.80; Cu 5.06 2.49 0.64; Cu -5.05 -2.46 -0.90; Cu -3.79 -3.02 -3.01; Cu -3.79 -4.38 0.11; Cu -2.52 -4.88 -1.98; Cu -1.26 2.79 -4.97; Cu 1.27 2.79 -4.97; Cu 2.54 -4.88 -1.98; Cu -5.05 -0.87 2.85; Cu 1.27 0.49 -5.70; Cu -1.26 0.49 -5.70; Cu -2.52 -1.28 5.27; Cu 2.54 -1.28 5.27; Cu 3.81 4.43 1.63; Cu -3.79 -2.84 3.82; Cu 5.06 1.06 -3.52; Cu 0.00 -3.72 -5.05; Cu -1.26 2.93 5.43; Cu 1.27 2.93 5.43; Cu -1.26 0.49 6.49; Cu 1.27 0.49 6.49; Cu -1.26 -1.95 -6.24; Cu 1.27 -1.95 -6.24; Cu -1.26 5.17 -4.01; Cu 1.27 5.17 -4.01; Cu -5.05 -1.25 -4.22; Cu 5.06 3.37 -2.82; Cu -2.53 -3.71 -5.04; Cu 2.53 -3.71 -5.04; Cu 5.07 1.01 4.41; Cu 5.06 3.18 3.29; Cu 3.80 2.79 -4.97; Cu -3.79 0.49 -5.69; Cu 3.80 0.49 -5.69; Cu 0.01 -3.71 5.83; Cu -1.25 5.28 4.29; Cu 1.27 5.28 4.30; Cu -5.05 -4.27 2.30; Cu 3.80 2.92 5.43; Cu -5.05 -4.87 -1.98; Cu -2.52 -3.71 5.82; Cu 2.53 -3.70 5.82; Cu -5.05 -1.28 5.27; Cu -3.79 0.49 6.49; Cu 3.80 0.49 6.49; Cu 6.32 4.06 -0.80; Cu -3.79 -1.94 -6.24; Cu 3.80 -1.94 -6.24; Cu 3.80 5.17 -4.02; Cu 0.00 2.24 -7.25; Cu -6.31 -3.02 -3.00; Cu 0.00 4.59 -6.10; Cu -1.26 -1.98 7.29; Cu 1.27 -1.98 7.29; Cu -6.31 -4.37 0.11; Cu 0.00 -0.38 -7.68; Cu 3.80 5.27 4.29; Cu 0.00 2.34 7.50; Cu 6.32 4.43 1.63; Cu -6.31 -2.84 3.82; Cu 2.53 2.24 -7.25; Cu -2.53 2.24 -7.25; Cu -5.05 -3.71 -5.04; Cu -2.53 4.59 -6.10; Cu 2.53 4.59 -6.10; Cu -2.53 -0.38 -7.68; Cu 2.53 -0.38 -7.68; Cu 0.01 4.73 6.56; Cu -2.53 2.35 7.51; Cu 2.53 2.35 7.51; Cu -1.26 -4.23 -7.12; Cu 1.27 -4.23 -7.12; Cu -3.79 -1.98 7.29; Cu 3.80 -1.98 7.29; Cu -2.52 4.73 6.57; Cu 2.54 4.73 6.57; Cu 0.00 -0.21 8.50; Cu 6.32 2.79 -4.97; Cu -5.05 -3.70 5.82; Cu 6.32 2.92 5.43; Cu -2.53 -0.21 8.51; Cu 2.54 -0.21 8.50; Cu -1.26 -2.34 -8.66; Cu 1.27 -2.34 -8.66; Cu 6.33 5.17 -4.02; Cu -3.79 -4.23 -7.12; Cu 5.06 2.24 -7.25; Cu 5.06 4.59 -6.10; Cu -1.26 -4.29 8.00; Cu 1.27 -4.29 8.00; Cu -5.05 -0.38 -7.68; Cu 6.32 5.27 4.29; Cu 5.06 2.35 7.51; Cu -1.26 1.01 -9.22; Cu 1.27 1.01 -9.22; Cu -1.26 4.33 -8.24; Cu 1.27 4.33 -8.24; Cu 5.06 4.73 6.57; Cu -1.26 4.13 8.70; Cu 1.27 4.13 8.70; Cu -3.79 -2.34 -8.66; Cu 3.79 -2.34 -8.66; Cu -1.26 1.65 9.52; Cu 1.27 1.65 9.52; Cu 0.00 -2.58 9.44; Cu -3.79 -4.29 8.00; Cu -5.05 -0.21 8.50; Cu -3.79 1.01 -9.22; Cu 3.79 1.01 -9.22; Cu 3.79 4.33 -8.24; Cu -2.52 -2.58 9.43; Cu 2.53 -2.58 9.43; Cu 0.00 -4.35 -9.30; Cu 0.00 3.03 -9.86; Cu 0.00 -1.03 -10.28; Cu 3.79 4.13 8.70; Cu -3.79 1.65 9.52; Cu 3.80 1.65 9.52; Cu -6.32 -4.23 -7.12; Cu -2.53 -4.35 -9.30; Cu 2.53 -4.35 -9.30; Cu -2.53 3.03 -9.86; Cu 2.53 3.03 -9.86; Cu -2.53 -1.03 -10.28; Cu 2.53 -1.03 -10.28; Cu 1.27 -0.78 10.58; Cu -1.26 -0.78 10.58; Cu -5.05 -2.58 9.44; Cu -6.32 -4.29 8.00; Cu 0.00 3.42 10.71; Cu 6.32 4.33 -8.24; Cu -3.79 -0.78 10.58; Cu 3.80 -0.78 10.58; Cu 0.00 -4.87 10.16; Cu -5.05 -4.35 -9.30; Cu 0.00 1.13 -11.40; Cu 5.06 3.03 -9.86; Cu -5.05 -1.03 -10.28; Cu 6.32 4.13 8.70; Cu -2.53 3.42 10.71; Cu 2.53 3.42 10.71; Cu -2.53 -4.87 10.16; Cu 2.53 -4.87 10.16; Cu -2.53 1.13 -11.40; Cu 2.53 1.13 -11.40; Cu -1.26 -3.13 -11.27; Cu 1.27 -3.13 -11.27; Cu -1.26 4.99 -10.84; Cu 1.27 4.99 -10.84; Cu -3.79 -3.13 -11.27; Cu 5.06 3.42 10.71; Cu -5.06 -4.87 10.16; Cu 5.06 1.13 -11.40; Cu 3.79 4.99 -10.84; Cu -6.32 -3.13 -11.27; Cu 6.32 4.99 -10.84"}, "run_times": ["relaxations with the learned potential PET-MAD, which propose the guest's sites, 3 runs (108 to 216 atoms): 149 to 589 s each on 16 vCPUs (AMD EPYC).", "r²SCAN relaxation, 4 runs (108 to 109 atoms): 95 to 320 s each on 8 vCPUs (AMD EPYC).", "r²SCAN single point, with a search for lower electronic states, in the DFT code (108 atoms): 354 s on 16 vCPUs (AMD EPYC).", "r²SCAN single point, with a search for lower electronic states, in the DFT code, 6 runs (108 to 217 atoms): 31 to 85 s each on one H200.", "PBEsol stresses of the perfect crystal, for its lattice, in the DFT code (1 atoms): 4 s on 16 vCPUs (AMD EPYC).", "PBEsol single point, with a search for lower electronic states, in the DFT code, 2 runs (108 atoms): 428 to 451 s each on 8 vCPUs (AMD EPYC).", "RPBE stresses of the perfect crystal, for its lattice, in the DFT code (1 atoms): 5 s on 16 vCPUs (AMD EPYC).", "RPBE single point, with a search for lower electronic states, in the DFT code, 2 runs (108 atoms): 426 to 662 s each on 8 vCPUs (AMD EPYC).", "r²SCAN relaxation, 11 runs (216 to 217 atoms): 215 to 447 s each on 16 vCPUs (AMD EPYC, Intel Xeon).", "r²SCAN single point, with a search for lower electronic states, in the DFT code, 7 runs (216 atoms): 631 to 1,226 s each on 32 vCPUs (AMD EPYC, Intel Xeon).", "PBEsol single point, with a search for lower electronic states, in the DFT code, 5 runs (216 to 217 atoms): 31 to 44 s each on one H200.", "RPBE single point, with a search for lower electronic states, in the DFT code, 5 runs (216 to 217 atoms): 33 to 46 s each on one H200.", "r²SCAN relaxation, 9 runs (216 to 217 atoms): 14 to 21 s each on one H200."]}